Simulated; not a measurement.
{"formula": "CaAg5Zn7", "space_group": "Imm2", "property": "plasma frequency and Fermi velocity", "method": {"name": "r²SCAN", "program": "The DFT code and BoltzTraP2 26.3.1", "known_error": "In our tests on 28 metals, its plasma frequencies missed the measured ones by 13% in the median and were mostly too high, most of all in the magnets Fe and FeSn, at 1.7 and 2.6 times the measured."}, "notes": ["BoltzTraP2 interpolated the bands from 8092 irreducible k-points. The sums over the Fermi surface are at 300 K, without spin–orbit coupling. The plasma frequency is Drude's, unscreened. All electrons are taken to have one mean free path λ, which isn't calculated. Correlations that make electrons heavier are left out."], "values": {"plasma_frequency_eV": 5.39, "rms_fermi_velocity_1e5_m_per_s": 7.64, "resistivity_times_mean_free_path_1e-16_ohm_m2": 14.1, "lowest_plasma_frequency_eV": 5.2, "highest_plasma_frequency_eV": 5.57, "resistivity_times_mean_free_path_along_best_axis_1e-16_ohm_m2": 13.3, "resistivity_times_mean_free_path_along_worst_axis_1e-16_ohm_m2": 15.6}, "structure": {"cell": {"a": 5.517, "b": 9.085, "c": 8.945}, "sites": [["Ca", "2a", 0, 0, 0], ["Ag", "2b", 0, 0.5, 0.293], ["Ag", "8e", 0.2483, 0.2607, 0.7557], ["Zn", "2a", 0, 0, 0.362], ["Zn", "2a", 0, 0, 0.6479], ["Zn", "2b", 0, 0.5, 0.6976], ["Zn", "4d", 0, 0.2748, 0.5035], ["Zn", "4d", 0, 0.3569, 0.0105]], "relaxed_in": "r²SCAN", "starting_structure": "a guess, made by putting other elements into a known structure and scaling its cell"}, "ground_state": {"method": "r²SCAN", "program": "dft", "energy_above_hull_meV_per_atom": 87, "magnetic_order": "none"}, "notes_on_the_results": {"notes": ["The plasma frequency is 5.57 eV along c, 5.40 along b and 5.20 along a, with a root mean square of 5.39. On their own k-mesh, these sums have 0.33 states per eV and atom at the Fermi level.", "The resistivity times λ is 13.3 × 10⁻¹⁶ Ω m² along c, 13.6 along b and 15.6 along a, with a harmonic mean of 14.1."]}, "run_times": {"this_property": ["r²SCAN single point with band energies, 21 runs (13 atoms, 180 k-points): from 16 s (bands at 59 k-points) to 1.7 min (bands at 937 k-points) on 16 vCPUs (AMD EPYC), summing to 19 min.", "BoltzTraP2, band interpolation and Boltzmann transport, 5 runs (13 atoms, 8 bands): from 11 s (59 irreducible k-points) to 60 s (2,811 irreducible k-points) on 4 vCPUs (AMD EPYC), summing to 2.0 min.", "BoltzTraP2, band interpolation and Boltzmann transport (13 atoms, 8 bands, 8,092 irreducible k-points): 3.8 min on 32 vCPUs (AMD EPYC).", "Together these used 7.4 vCPU-hours."]}}